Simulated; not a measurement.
{"material": "Pm-3m HoRh(110) on P-3m1 MgAl₂C₂(0001)", "family": "metals on semiconductors and insulators", "design": {"substrate": "MgAl2C2", "film": "HoRh", "fit": 1}, "method": "One abrupt interface between two stoichiometric slabs in vacuum, at 0 K, with the film strained to the substrate. Each crystal was relaxed beforehand in r²SCAN+rVV10 in VASP. The learned potential PET-MAD ranked its faces and endings, and with D3 chose the arrangement, and but for a ferromagnet set the film's thinning and inner displacements and each slab's far face, which DFT holds as they are. r²SCAN+rVV10 in our DFT code (PAW, 480 eV, dipole correction) relaxed up to 6 Å on each side of the interface, and the same atoms of each slab alone, for up to three pairs of endings. The values are those of the pair with the highest work of separation less what its two cuts cost in the potential. Band edges are those of the unstrained bulk crystals in HSE06, plus any spin–orbit shift from r²SCAN in VASP, lined up by the atoms' potentials in each slab's middle, and followed to the interface along any field there.", "check_against_measurements": {"summary": "The barriers were compared with published measurements on 249 pairs, whatever face was measured and with a pair's two barriers related by its measured gap, and were 0.45 eV off for electrons and 0.53 for holes (root mean square), with the largest misses on wide gaps. Their differences between two substrates under one metal beat predicting none, though for electrons only narrowly without the gaps of over 5 eV, but those between two metals on one substrate didn't: they were 0.44 eV off against 0.38, though 70% of those measured at 0.2 eV or more had the right sign. The works were compared with those of 62 pairs, mostly from liquid drops on ceramics or glass and then raised by 28% (the median by which the solid metals' calculated surface energies exceed their liquids' measured surface tensions), and were 0.76 J/m² too high on average, most of all on nitrides, SiC and diamond, and their differences were worse than predicting none (1.04 against 0.54 J/m²). The dipole is unchecked. Where two metals' barriers were calculated to differ by 0.65 eV or more, the measured difference was typically a third of that, so a ranking of metals is the calculation's, and may not hold in real contacts. The 25 electron barriers that were calculated at 0.6 eV or less, with 1.5 eV or more for holes, were 0.5 eV too low on average. About a fifth of the library was added after this comparison: most of its magnets, ordered alloys and semimetals, every crystal of over 24 atoms, and those with Pr, Nd or a noble gas. Eleven electron barriers with those metals, seven of them Cr's, were then 0.77 eV off, or 0.43 without Cr on BN, which was 2.2 eV too low. Three more were stopped unfinished.", "properties": {"electron barrier": {"bar": "missed, with an error in a change of substrate of 0.63 eV, against a bar of 0.40 and 1.31 for predicting no change", "least_change_taken_as_resolved": "0.65 eV"}, "hole barrier": {"bar": "missed, with an error in a change of substrate of 0.80 eV, against a bar of 0.40 and 1.71 for predicting no change", "least_change_taken_as_resolved": "0.8 eV"}}, "failed": {"a barrier's change between two metals on one substrate": "an error of 0.44 eV, against a bar of 0.40 and 0.38 for predicting no change", "work of separation": "an error in a change of 1.04 J/m², against a bar of 0.45 and 0.54 for predicting no change"}}, "known_limit": "Against measurements of liquid metals on crystals with a gap, this method's works of separation did worse than predicting no change. They are those of ideal, clean faces, and can be many times the measured ones, above all on diamond, SiC and nitrides. Where our DFT code holds a lanthanide's 4f shell in the core, it uses pslibrary's PAW files with an added f projector. That projector was set by agreement with VASP, so a repeat in VASP isn't wholly independent.", "warnings": ["The 4f electrons of Ho are held in the core, as for a trivalent atom.", "Nothing tests whether the two crystals would react, or whether this interface could be grown. Other faces, endings or oxygen contents can give very different values."], "substrate": {"formula": "MgAl2C2", "space_group": "P-3m1", "lattice_lengths_A": [3.366, 3.366, 5.76], "face": "(0001)", "cells_in_the_ending": 1, "outer_planes_before_relaxing": "Al, C at 0.5 Å, Mg at 2.0 Å", "hse06_gap_eV": 2.53, "spin_orbit_coupling_included": false, "bare_ionisation_energy_eV": 4.26, "bare_electron_affinity_eV": 1.74}, "film": {"formula": "HoRh", "space_group": "Pm-3m", "lattice_lengths_A": [3.374, 3.374, 3.374], "face": "(110)", "cells_in_the_ending": 1, "outer_planes_before_relaxing": "HoRh, HoRh at 2.4 Å", "bare_work_function_eV": 3.72}, "fit": "6 cells of HoRh(110) on 10 of MgAl₂C₂(0001), with [1-11] along [1-100], in 98.1 Å² and 260 atoms; the film is strained by +1.8% and −0.2% in the plane and −0.7% along its normal", "values": {"electron_barrier_eV": 1.55, "hole_barrier_eV": 0.97, "work_of_separation_J_per_m2": 1.75, "shortest_distance_across_A": 2.51, "interface_dipole_eV": 0.43}, "standard_errors": {}, "definitions": {"electron_barrier_eV": "The substrate's conduction edge less the Fermi level.", "hole_barrier_eV": "The Fermi level less the substrate's valence edge.", "work_of_separation_J_per_m2": "The energy to part the interface into two relaxed slabs, with the film still strained.", "shortest_distance_across_A": "The shortest distance between an atom of the substrate and one of the film.", "interface_dipole_eV": "How far joining raises the film's levels against the substrate's, from where a common vacuum level puts them."}, "search": ["the learned potential PET-MAD, with D3's dispersion, relaxed 32 placings, and has a work of separation of 1.85 J/m² for this one", "MgAl₂C₂ ends, before relaxing and in one cell of its face, in Al, C at 0.5 Å, Mg at 2.0 Å", "HoRh ends, before relaxing and in one cell of its face, in HoRh, HoRh at 2.4 Å", "the potential has no spin, and was given Y in place of Ho"], "other_endings": [], "bonding": "shortest distance across 2.51 Å (Rh–Al, the film's atom first); contacts within 1.17 times their covalent radii and 0.7 Å of both atoms' shortest: Rh–Al 10.2 per nm² at 2.51–2.80 Å, Rh–C 2.0 per nm² at 2.51–2.55 Å, Ho–C 4.1 per nm² at 2.57–3.10 Å, Ho–Al 14.3 per nm² at 2.79–3.27 Å", "structure": {"cell_A": [[0.0, 5.83, 0.0], [-16.831, 0.0, 0.0], [0.0, 0.0, 48.0]], "symbols": "Al C Mg C Al Al C Mg C Al Al C Mg C Al Al C Mg C Al Al C Mg C Al Al C Mg C Al Al C Mg C Al Al C Mg C Al Al C Mg C Al Al C Mg C Al Al C Mg C Al Al C Mg C Al Al C Mg C Al Al C Mg C Al Al C Mg C Al Al C Mg C Al Al C Mg C Al Al C Mg C Al Al C Mg C Al Al C Mg C Al Al C Mg C Al Al C Mg C Al Al C Mg C Al Al C Mg C Al Al C Mg C Al Al C Mg C Al Al C Mg C Al Al C Mg C Al Al C Mg C Al Al C Mg C Al Al C Mg C Al Al C Mg C Al Al C Mg C Al Al C Mg C Al Al C Mg C Al Al C Mg C Al Al C Mg C Al Al C Mg C Al Al C Mg C Al Al C Mg C Al Ho Rh Ho Rh Ho Rh Ho Rh Ho Rh Ho Rh Ho Rh Ho Rh Ho Rh Ho Rh Ho Rh Ho Rh Ho Rh Ho Rh Ho Rh Ho Rh Ho Rh Ho Rh Ho Rh Ho Rh Ho Rh Ho Rh Ho Rh Ho Rh Ho Rh Ho Rh Ho Rh Ho Rh Ho Rh Ho Rh", "substrate_atoms": 200, "positions_from_the_learned_potential_A": [[-11.78, 0.98, 7.28], [-13.47, 1.95, 7.72], [-13.46, 0.0, 9.3], [-11.78, 0.97, 10.86], [-13.47, 1.94, 11.32], [-11.78, 0.97, 13.05], [-13.46, 1.94, 13.51], [-13.46, 0.0, 15.07], [-11.78, 0.97, 16.62], [-13.46, 1.94, 17.09], [-11.78, 0.97, 18.81], [-13.46, 1.94, 19.28], [-13.46, 0.0, 20.83], [-11.78, 0.97, 22.38], [-13.46, 1.94, 22.85], [-11.77, 0.99, 24.6], [-13.47, 1.94, 25.04], [-13.43, 5.82, 26.59], [-11.78, 1.06, 28.38], [-13.57, 1.99, 28.54], [-13.47, 3.89, 7.28], [-15.15, 4.86, 7.72], [-15.15, 2.92, 9.3], [-13.46, 3.89, 10.86], [-15.15, 4.86, 11.32], [-13.46, 3.89, 13.05], [-15.15, 4.86, 13.51], [-15.15, 2.92, 15.07], [-13.46, 3.89, 16.62], [-15.15, 4.86, 17.09], [-13.46, 3.89, 18.81], [-15.15, 4.86, 19.28], [-15.15, 2.92, 20.83], [-13.46, 3.89, 22.38], [-15.15, 4.86, 22.85], [-13.46, 3.88, 24.6], [-15.15, 4.86, 25.03], [-15.21, 2.95, 26.61], [-13.53, 3.93, 28.08], [-15.16, 5.0, 28.52], [-8.42, 0.98, 7.28], [-10.1, 1.95, 7.72], [-10.1, 0.0, 9.3], [-8.41, 0.97, 10.86], [-10.1, 1.94, 11.32], [-8.42, 0.97, 13.05], [-10.1, 1.94, 13.51], [-10.1, 5.83, 15.07], [-8.42, 0.97, 16.62], [-10.1, 1.94, 17.09], [-8.42, 0.97, 18.81], [-10.1, 1.94, 19.28], [-10.1, 5.83, 20.83], [-8.42, 0.97, 22.38], [-10.1, 1.94, 22.85], [-8.43, 0.96, 24.6], [-10.1, 1.96, 25.05], [-10.16, 0.05, 26.75], [-8.42, 0.92, 28.03], [-9.98, 2.05, 28.82], [-10.1, 3.89, 7.28], [-11.78, 4.86, 7.72], [-11.78, 2.92, 9.3], [-10.1, 3.89, 10.86], [-11.78, 4.86, 11.32], [-10.1, 3.89, 13.05], [-11.78, 4.86, 13.51], [-11.78, 2.92, 15.07], [-10.1, 3.89, 16.62], [-11.78, 4.86, 17.09], [-10.1, 3.89, 18.81], [-11.78, 4.86, 19.28], [-11.78, 2.92, 20.83], [-10.1, 3.89, 22.38], [-11.78, 4.86, 22.85], [-10.09, 3.9, 24.62], [-11.78, 4.87, 25.06], [-11.72, 2.98, 26.71], [-10.1, 3.97, 28.17], [-11.88, 4.85, 28.85], [-5.05, 0.98, 7.28], [-6.73, 1.95, 7.72], [-6.73, 0.0, 9.3], [-5.05, 0.97, 10.86], [-6.73, 1.94, 11.32], [-5.05, 0.97, 13.05], [-6.73, 1.94, 13.51], [-6.73, 5.83, 15.07], [-5.05, 0.97, 16.62], [-6.73, 1.94, 17.09], [-5.05, 0.97, 18.81], [-6.73, 1.94, 19.28], [-6.73, 5.83, 20.83], [-5.05, 0.97, 22.38], [-6.73, 1.94, 22.85], [-5.05, 0.98, 24.56], [-6.73, 1.94, 25.04], [-6.69, 0.02, 26.54], [-4.96, 0.94, 28.12], [-6.73, 1.71, 28.77], [-6.73, 3.89, 7.28], [-8.42, 4.86, 7.72], [-8.41, 2.92, 9.3], [-6.73, 3.89, 10.86], [-8.42, 4.86, 11.32], [-6.73, 3.89, 13.05], [-8.42, 4.86, 13.51], [-8.42, 2.92, 15.07], [-6.73, 3.89, 16.62], [-8.42, 4.86, 17.09], [-6.73, 3.89, 18.81], [-8.42, 4.86, 19.28], [-8.42, 2.92, 20.83], [-6.73, 3.89, 22.38], [-8.42, 4.86, 22.85], [-6.73, 3.88, 24.58], [-8.39, 4.85, 25.03], [-8.38, 2.82, 26.63], [-6.69, 3.75, 28.29], [-8.33, 4.81, 28.49], [-1.68, 0.98, 7.28], [-3.37, 1.95, 7.72], [-3.37, 0.0, 9.3], [-1.68, 0.97, 10.86], [-3.37, 1.94, 11.32], [-1.68, 0.97, 13.05], [-3.37, 1.94, 13.51], [-3.37, 5.83, 15.07], [-1.68, 0.97, 16.62], [-3.37, 1.94, 17.09], [-1.68, 0.97, 18.81], [-3.37, 1.94, 19.28], [-3.37, 5.83, 20.83], [-1.68, 0.97, 22.38], [-3.37, 1.94, 22.85], [-1.69, 0.96, 24.56], [-3.36, 1.93, 25.01], [-3.42, 5.82, 26.56], [-1.65, 0.91, 28.15], [-3.27, 2.0, 28.48], [-3.37, 3.89, 7.28], [-5.05, 4.86, 7.72], [-5.05, 2.92, 9.3], [-3.37, 3.89, 10.86], [-5.05, 4.86, 11.32], [-3.37, 3.89, 13.05], [-5.05, 4.86, 13.51], [-5.05, 2.92, 15.07], [-3.37, 3.89, 16.62], [-5.05, 4.86, 17.09], [-3.37, 3.89, 18.81], [-5.05, 4.86, 19.28], [-5.05, 2.92, 20.83], [-3.37, 3.89, 22.38], [-5.05, 4.86, 22.85], [-3.38, 3.87, 24.59], [-5.06, 4.86, 25.02], [-5.13, 2.87, 26.67], [-3.4, 3.86, 27.9], [-5.01, 4.83, 28.65], [-15.15, 0.98, 7.28], [-0.0, 1.95, 7.72], [-16.83, 0.0, 9.3], [-15.15, 0.97, 10.86], [-0.0, 1.94, 11.32], [-15.15, 0.97, 13.05], [0.0, 1.94, 13.51], [0.0, 0.0, 15.07], [-15.15, 0.97, 16.62], [0.0, 1.94, 17.09], [-15.15, 0.97, 18.81], [0.0, 1.94, 19.28], [0.0, 0.0, 20.83], [-15.15, 0.97, 22.38], [0.0, 1.94, 22.85], [-15.14, 0.97, 24.59], [-0.01, 1.95, 25.03], [-0.04, 0.07, 26.61], [-15.19, 1.04, 27.99], [-0.01, 1.94, 28.77], [-0.0, 3.89, 7.28], [-1.68, 4.86, 7.72], [-1.68, 2.92, 9.3], [-16.83, 3.89, 10.86], [-1.68, 4.86, 11.32], [0.0, 3.89, 13.05], [-1.68, 4.86, 13.51], [-1.68, 2.92, 15.07], [0.0, 3.89, 16.62], [-1.68, 4.86, 17.09], [0.0, 3.89, 18.81], [-1.68, 4.86, 19.28], [-1.68, 2.92, 20.83], [0.0, 3.89, 22.38], [-1.68, 4.86, 22.85], [-16.83, 3.9, 24.56], [-1.68, 4.85, 25.02], [-1.63, 2.88, 26.52], [-0.0, 3.91, 28.23], [-1.78, 4.77, 28.49], [-1.13, 5.49, 40.72], [-1.13, 2.57, 40.45], [-16.56, 1.6, 38.25], [-2.54, 0.63, 38.33], [-1.13, 5.49, 35.85], [-1.13, 2.57, 35.85], [-16.55, 1.65, 33.45], [-2.54, 0.6, 33.42], [-0.92, 5.63, 31.06], [-1.02, 2.62, 31.09], [-3.94, 1.61, 40.72], [-3.94, 4.51, 40.45], [-2.53, 3.54, 38.25], [-5.34, 2.57, 38.33], [-3.94, 1.6, 35.85], [-3.94, 4.52, 35.85], [-2.58, 3.51, 33.3], [-5.31, 2.52, 33.39], [-4.2, 1.05, 30.98], [-3.42, 3.89, 30.33], [-9.55, 5.49, 40.72], [-9.55, 2.57, 40.45], [-8.14, 1.6, 38.25], [-10.95, 0.63, 38.33], [-9.55, 5.49, 35.85], [-9.55, 2.57, 35.85], [-8.14, 1.64, 33.48], [-10.94, 0.62, 33.47], [-9.61, 5.49, 31.04], [-9.49, 2.61, 31.26], [-6.74, 3.55, 40.72], [-6.74, 0.63, 40.45], [-5.34, 5.49, 38.25], [-8.15, 4.52, 38.33], [-6.74, 3.54, 35.85], [-6.74, 0.63, 35.85], [-5.37, 5.45, 33.55], [-8.14, 4.55, 33.44], [-6.61, 3.68, 30.98], [-6.92, 0.73, 31.21], [-12.35, 1.61, 40.72], [-12.36, 4.51, 40.45], [-10.95, 3.54, 38.25], [-13.76, 2.57, 38.33], [-12.35, 1.6, 35.85], [-12.35, 4.52, 35.85], [-10.94, 3.55, 33.51], [-13.76, 2.59, 33.43], [-12.19, 1.55, 31.01], [-12.31, 4.46, 31.31], [-15.16, 3.55, 40.72], [-15.16, 0.63, 40.45], [-13.76, 5.49, 38.25], [-16.56, 4.52, 38.33], [-15.16, 3.54, 35.85], [-15.16, 0.63, 35.85], [-13.79, 5.53, 33.43], [-16.56, 4.53, 33.42], [-15.04, 3.53, 31.02], [-15.03, 0.81, 30.52]], "relaxed_positions_A": [[-11.78, 0.98, 7.28], [-13.47, 1.95, 7.72], [-13.46, 0.0, 9.3], [-11.78, 0.97, 10.86], [-13.47, 1.94, 11.32], [-11.78, 0.97, 13.05], [-13.46, 1.94, 13.51], [-13.46, 0.0, 15.07], [-11.78, 0.97, 16.62], [-13.46, 1.94, 17.09], [-11.78, 0.97, 18.81], [-13.46, 1.94, 19.28], [-13.46, 0.0, 20.83], [-11.78, 0.97, 22.38], [-13.46, 1.94, 22.85], [-11.78, 0.99, 24.59], [-13.47, 1.94, 25.04], [-13.42, 5.81, 26.58], [-11.8, 1.05, 28.38], [-13.57, 1.99, 28.53], [-13.47, 3.89, 7.28], [-15.15, 4.86, 7.72], [-15.15, 2.92, 9.3], [-13.46, 3.89, 10.86], [-15.15, 4.86, 11.32], [-13.46, 3.89, 13.05], [-15.15, 4.86, 13.51], [-15.15, 2.92, 15.07], [-13.46, 3.89, 16.62], [-15.15, 4.86, 17.09], [-13.46, 3.89, 18.81], [-15.15, 4.86, 19.28], [-15.15, 2.92, 20.83], [-13.46, 3.89, 22.38], [-15.15, 4.86, 22.85], [-13.46, 3.88, 24.6], [-15.15, 4.86, 25.03], [-15.22, 2.95, 26.6], [-13.54, 3.93, 28.12], [-15.18, 4.98, 28.53], [-8.42, 0.98, 7.28], [-10.1, 1.95, 7.72], [-10.1, 0.0, 9.3], [-8.41, 0.97, 10.86], [-10.1, 1.94, 11.32], [-8.42, 0.97, 13.05], [-10.1, 1.94, 13.51], [-10.1, 5.83, 15.07], [-8.42, 0.97, 16.62], [-10.1, 1.94, 17.09], [-8.42, 0.97, 18.81], [-10.1, 1.94, 19.28], [-10.1, 5.83, 20.83], [-8.42, 0.97, 22.38], [-10.1, 1.94, 22.85], [-8.43, 0.96, 24.59], [-10.1, 1.95, 25.06], [-10.15, 0.04, 26.72], [-8.42, 0.92, 28.04], [-10.01, 2.01, 28.81], [-10.1, 3.89, 7.28], [-11.78, 4.86, 7.72], [-11.78, 2.92, 9.3], [-10.1, 3.89, 10.86], [-11.78, 4.86, 11.32], [-10.1, 3.89, 13.05], [-11.78, 4.86, 13.51], [-11.78, 2.92, 15.07], [-10.1, 3.89, 16.62], [-11.78, 4.86, 17.09], [-10.1, 3.89, 18.81], [-11.78, 4.86, 19.28], [-11.78, 2.92, 20.83], [-10.1, 3.89, 22.38], [-11.78, 4.86, 22.85], [-10.09, 3.9, 24.61], [-11.78, 4.87, 25.07], [-11.72, 2.97, 26.7], [-10.1, 3.95, 28.22], [-11.87, 4.87, 28.85], [-5.05, 0.98, 7.28], [-6.73, 1.95, 7.72], [-6.73, 0.0, 9.3], [-5.05, 0.97, 10.86], [-6.73, 1.94, 11.32], [-5.05, 0.97, 13.05], [-6.73, 1.94, 13.51], [-6.73, 5.83, 15.07], [-5.05, 0.97, 16.62], [-6.73, 1.94, 17.09], [-5.05, 0.97, 18.81], [-6.73, 1.94, 19.28], [-6.73, 5.83, 20.83], [-5.05, 0.97, 22.38], [-6.73, 1.94, 22.85], [-5.05, 0.98, 24.56], [-6.73, 1.94, 25.05], [-6.7, 0.04, 26.53], [-4.95, 0.95, 28.19], [-6.73, 1.72, 28.78], [-6.73, 3.89, 7.28], [-8.42, 4.86, 7.72], [-8.41, 2.92, 9.3], [-6.73, 3.89, 10.86], [-8.42, 4.86, 11.32], [-6.73, 3.89, 13.05], [-8.42, 4.86, 13.51], [-8.42, 2.92, 15.07], [-6.73, 3.89, 16.62], [-8.42, 4.86, 17.09], [-6.73, 3.89, 18.81], [-8.42, 4.86, 19.28], [-8.42, 2.92, 20.83], [-6.73, 3.89, 22.38], [-8.42, 4.86, 22.85], [-6.73, 3.88, 24.57], [-8.4, 4.85, 25.03], [-8.39, 2.81, 26.62], [-6.69, 3.77, 28.36], [-8.34, 4.82, 28.49], [-1.68, 0.98, 7.28], [-3.37, 1.95, 7.72], [-3.37, 0.0, 9.3], [-1.68, 0.97, 10.86], [-3.37, 1.94, 11.32], [-1.68, 0.97, 13.05], [-3.37, 1.94, 13.51], [-3.37, 5.83, 15.07], [-1.68, 0.97, 16.62], [-3.37, 1.94, 17.09], [-1.68, 0.97, 18.81], [-3.37, 1.94, 19.28], [-3.37, 5.83, 20.83], [-1.68, 0.97, 22.38], [-3.37, 1.94, 22.85], [-1.69, 0.96, 24.56], [-3.36, 1.94, 25.02], [-3.43, 5.83, 26.57], [-1.65, 0.91, 28.21], [-3.26, 2.01, 28.5], [-3.37, 3.89, 7.28], [-5.05, 4.86, 7.72], [-5.05, 2.92, 9.3], [-3.37, 3.89, 10.86], [-5.05, 4.86, 11.32], [-3.37, 3.89, 13.05], [-5.05, 4.86, 13.51], [-5.05, 2.92, 15.07], [-3.37, 3.89, 16.62], [-5.05, 4.86, 17.09], [-3.37, 3.89, 18.81], [-5.05, 4.86, 19.28], [-5.05, 2.92, 20.83], [-3.37, 3.89, 22.38], [-5.05, 4.86, 22.85], [-3.38, 3.88, 24.59], [-5.06, 4.87, 25.03], [-5.13, 2.87, 26.66], [-3.39, 3.87, 27.92], [-4.99, 4.83, 28.67], [-15.15, 0.98, 7.28], [-0.0, 1.95, 7.72], [-16.83, 0.0, 9.3], [-15.15, 0.97, 10.86], [-0.0, 1.94, 11.32], [-15.15, 0.97, 13.05], [0.0, 1.94, 13.51], [0.0, 0.0, 15.07], [-15.15, 0.97, 16.62], [0.0, 1.94, 17.09], [-15.15, 0.97, 18.81], [0.0, 1.94, 19.28], [0.0, 0.0, 20.83], [-15.15, 0.97, 22.38], [0.0, 1.94, 22.85], [-15.15, 0.97, 24.59], [-0.01, 1.95, 25.04], [-0.05, 0.07, 26.61], [-15.2, 1.03, 28.04], [-0.02, 1.96, 28.78], [-0.0, 3.89, 7.28], [-1.68, 4.86, 7.72], [-1.68, 2.92, 9.3], [-16.83, 3.89, 10.86], [-1.68, 4.86, 11.32], [0.0, 3.89, 13.05], [-1.68, 4.86, 13.51], [-1.68, 2.92, 15.07], [0.0, 3.89, 16.62], [-1.68, 4.86, 17.09], [0.0, 3.89, 18.81], [-1.68, 4.86, 19.28], [-1.68, 2.92, 20.83], [0.0, 3.89, 22.38], [-1.68, 4.86, 22.85], [-16.83, 3.9, 24.56], [-1.69, 4.85, 25.03], [-1.62, 2.9, 26.51], [-0.0, 3.91, 28.2], [-1.78, 4.76, 28.5], [-1.13, 5.48, 40.61], [-1.14, 2.56, 40.35], [-16.56, 1.59, 38.15], [-2.54, 0.62, 38.23], [-1.13, 5.48, 35.75], [-1.13, 2.56, 35.75], [-16.54, 1.64, 33.4], [-2.56, 0.58, 33.35], [-0.97, 5.67, 31.04], [-1.0, 2.64, 31.14], [-3.94, 1.59, 40.61], [-3.94, 4.5, 40.35], [-2.54, 3.53, 38.15], [-5.34, 2.56, 38.23], [-3.94, 1.59, 35.75], [-3.94, 4.5, 35.75], [-2.58, 3.49, 33.27], [-5.31, 2.51, 33.34], [-4.26, 1.08, 30.92], [-3.46, 3.91, 30.43], [-9.55, 5.48, 40.61], [-9.55, 2.56, 40.35], [-8.15, 1.59, 38.15], [-10.95, 0.62, 38.23], [-9.55, 5.48, 35.75], [-9.55, 2.56, 35.75], [-8.14, 1.64, 33.42], [-10.95, 0.61, 33.43], [-9.63, 5.48, 31.04], [-9.52, 2.62, 31.25], [-6.74, 3.54, 40.61], [-6.75, 0.61, 40.35], [-5.34, 5.47, 38.15], [-8.15, 4.5, 38.23], [-6.74, 3.53, 35.75], [-6.74, 0.62, 35.75], [-5.37, 5.42, 33.47], [-8.16, 4.54, 33.4], [-6.63, 3.69, 30.93], [-6.97, 0.71, 31.19], [-12.35, 1.59, 40.61], [-12.36, 4.5, 40.35], [-10.95, 3.53, 38.15], [-13.76, 2.56, 38.23], [-12.36, 1.59, 35.75], [-12.36, 4.5, 35.75], [-10.95, 3.53, 33.45], [-13.76, 2.56, 33.38], [-12.2, 1.52, 30.97], [-12.35, 4.43, 31.3], [-15.16, 3.54, 40.61], [-15.16, 0.61, 40.35], [-13.76, 5.47, 38.15], [-16.56, 4.5, 38.23], [-15.16, 3.53, 35.75], [-15.16, 0.62, 35.75], [-13.78, 5.52, 33.38], [-16.54, 4.53, 33.35], [-15.05, 3.54, 31.0], [-15.03, 0.8, 30.57]], "largest_force_eV_per_A": 0.059}, "run_times": ["structure search with the learned potential PET-MAD and D3 (260 atoms): 585 s on 16 vCPUs (AMD EPYC).", "r²SCAN+rVV10 potentials and edges of a bulk crystal in our DFT code (5 atoms): 4 s on 16 vCPUs (AMD EPYC).", "HSE06 band edges of a bulk crystal in our DFT code (5 atoms): 6 s on 16 vCPUs (AMD EPYC).", "r²SCAN+rVV10 relaxation of a slab in our DFT code, 3 runs (60 to 260 atoms): 47 to 1,298 s each on 16 vCPUs (AMD EPYC, Intel Xeon).", "r²SCAN+rVV10 single point of a slab in our DFT code, 3 runs (60 to 260 atoms): 31 to 440 s each on 16 vCPUs (AMD EPYC, Intel Xeon)."]}